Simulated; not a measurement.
{"formula": "Fr2CaTe2", "space_group": "Ibam", "property": "orbital make-up of the electronic states", "method": {"name": "r²SCAN+rVV10, with Löwdin's projections of the states", "program": "our DFT code", "known_error": "In our tests on 61 crystals, our DFT code and VASP agreed within 0.05 eV on a centre and 1 point on a share nine times in ten, but another choice of orbitals often changes a share by 10 to 60% of itself, and typically moves a centre by 0.1 eV, or by 0.3 for an early metal's d and 0.7 for a metal's p."}, "notes": ["Our DFT code projects the states on free atoms' orbitals, made orthogonal by Löwdin's method, and our own script averages over energy, so counts and shares are approximate.", "A shell's centre is the mean energy of the middle 80% of its filled states, over all its element's atoms, and its marks are the means around their 10% and 90% points. Its count includes its share of the bonds, so a formally empty shell has one too.", "Energies are from the valence-band top, and states are counted down to −17 eV. A shell may have gaps between its marks, so its centre is a mean and needn't be a level. Weight in a distant band can pull a mark far out, and the centre too.", "The shares of the highest filled and the lowest empty state are means over any states that are degenerate with them. Those within 0.3 eV can differ, since a flatter band nearby can outweigh that state.", "The empty d shell of Ca is projected on for the shares, and not for the counts.", "The d shell of Ca is wide enough to take in part of the neighbours' states, so its weight in the filled states can be too high.", "These states are calculated without spin–orbit coupling, which would split Te 5p.", "The remaining notes are on the crystal's structure and ground state.", "Nearly all the compounds of Fr from which the hull is built are copies of like elements' compounds, so a missing competing phase is likelier than usual.", "The gap in r²SCAN+rVV10 is typically 20 to 30% too narrow, by our tests."], "caution": "Some of these results are doubtful; see the notes after them.", "structure": {"cell": {"a": 8.36, "b": 15.669, "c": 7.733}, "sites": [["Fr", "8j", 0.1583, 0.3517, 0], ["Ca", "4a", 0, 0, 0.25], ["Te", "8j", 0.1995, 0.1055, 0]], "relaxed_in": "r²SCAN+rVV10", "starting_structure": "a guess, made by putting other elements into another crystal's structure, with its cell estimated from like compounds, by learned potentials and a fit to DFT's volumes"}, "values": {"filled_shells": {"Te 5s": {"electrons_per_atom": 1.9, "centre_eV": -9.42, "lower_mark_eV": -9.6, "upper_mark_eV": -8.7}, "Te 5p": {"electrons_per_atom": 5.3, "centre_eV": -0.79, "lower_mark_eV": -1.5, "upper_mark_eV": -0.4}}, "shares_within_0.3_eV_of_the_valence_band_top_percent": {"Te 5p": 94, "Ca 3d": 2, "the rest": 4}, "shares_within_0.3_eV_of_the_conduction_band_bottom_percent": {"Te 5s": 19, "Te 5p": 3, "Ca 3d": 2, "the rest": 76}, "shares_of_the_highest_filled_state_percent": {"Te 5p": 97, "the rest": 3}, "shares_of_the_lowest_empty_state_percent": {"Te 5s": 21, "Ca 3d": 1, "the rest": 78}}, "ground_state": {"method": "r²SCAN+rVV10", "program": "our DFT code", "energy_above_hull_meV_per_atom": 43, "magnetic_order": "none"}, "notes_on_the_results": {"notes": ["The rest of the states lies in shells that aren't named, such as most elements' outer s, or in no orbital, as between the atoms. At the conduction-band bottom it is so large that the named shells are a poor description. Most metals' empty p shells aren't projected on, so their neighbours' counts and shares take in part of that weight."]}, "run_times": {"this_property": ["Our DFT code, r²SCAN+rVV10 single point with density of states, 2 runs (10 atoms, 4×4×4 k-mesh, 8×8×8 k-mesh for the density of states): 53 s to 2.8 min each on 16 vCPUs (Intel Xeon).", "Of these, the runs added for the analysis of the shells (methods run: r²SCAN+rVV10) used 45 vCPU-minutes.", "Of these, the runs added for the analysis of the band edges (methods run: r²SCAN+rVV10) used 14 vCPU-minutes.", "A calculation may also rest on runs that weren't added for it."]}}